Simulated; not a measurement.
{"formula": "AuGaS2", "space_group": "Fdd2", "property": "Bader charges", "method": {"name": "r²SCAN, with Bader's analysis of the density", "program": "our DFT code", "known_error": "In our tests on over 100 crystals, our DFT code's and VASP's mean charges of an element differed by 0.01 e in the median, and by about 0.3 e at most, in perchlorates, where our DFT code's match a calculation with all the electrons."}, "notes": ["A Bader charge is not an oxidation state: in a salt it's usually smaller, and in an alloy it also counts how the atoms share the space.", "Our own script averages the atoms' charges, and gives any maximum of the density on a bond between two like atoms of a non-metal or metalloid to those atoms.", "The values leave out spin–orbit coupling.", "The remaining notes are on the crystal's structure and ground state.", "The gap in r²SCAN is typically 20 to 30% too narrow, by our tests."], "caution": "The crystal's structure or ground state is in some doubt; see the notes after the results.", "structure": {"cell": {"a": 7.906, "b": 8.133, "c": 10.974}, "sites": [["Au", "8a", 0, 0, 0], ["Ga", "8a", 0, 0, 0.4089], ["S", "16b", 0.0335, 0.2607, 0.8029]], "relaxed_in": "r²SCAN", "starting_structure": "a guess, made by putting other elements into another crystal's structure, and relaxing or resizing it with learned potentials"}, "values": {"mean_charges_e": {"Au": 0.17, "Ga": 1.31, "S": -0.74}, "mean_basin_volumes_Å3": {"Au": 25.9, "Ga": 12.5, "S": 24.9}}, "ground_state": {"method": "r²SCAN", "program": "our DFT code", "energy_above_hull_meV_per_atom": 81, "magnetic_order": "none"}, "notes_on_the_results": {"notes": ["The remaining notes are on the crystal's structure and ground state.", "Another structure of this formula, one built by analogy with a form of AgGaS₂, in space group Cc, lies 46 meV per atom below the crystal."]}, "run_times": {"this_property": ["Our DFT code, r²SCAN single point with Bader charges (8 atoms, 245 k-points): 23 s on 4 vCPUs (Intel Xeon)."]}}